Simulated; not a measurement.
{"formula": "Y8NiAl3", "space_group": "P6_3mc", "property": "Bader charges", "method": {"name": "r²SCAN, with Bader's analysis of the density", "program": "our DFT code", "known_error": "In our tests on over 100 crystals, our DFT code's and VASP's mean charges of an element differed by 0.01 e in the median, and by about 0.3 e at most, in perchlorates, where our DFT code's match a calculation with all the electrons."}, "notes": ["Sites are numbered by element in the order of the structure's list, and are given only where an element's atoms differ by 0.05 e or more.", "A Bader charge is not an oxidation state: in a salt it's usually smaller, and in an alloy it also counts how the atoms share the space.", "Our own script averages the atoms' charges, and gives any maximum of the density on a bond between two like atoms of a non-metal or metalloid to those atoms.", "Electrons between the atoms, as in an electride, count as an atom's unless the density has a maximum there."], "structure": {"cell": {"a": 10.286, "c": 6.845}, "sites": [["Y", "2a", 0, 0, 0], ["Y", "2b", "1/3", "2/3", 0.1026], ["Y", "6c", 0.1735, 0.8265, 0.7717], ["Y", "6c", 0.4678, 0.5322, 0.4823], ["Ni", "2b", "1/3", "2/3", 0.7118], ["Al", "6c", 0.1638, 0.8362, 0.243]], "relaxed_in": "r²SCAN", "starting_structure": "a guess, made by putting other elements into another crystal's structure, and relaxing or resizing it with learned potentials"}, "values": {"mean_charges_e": {"Y": 1.25, "Ni": -2.88, "Al": -2.38}, "charges_of_unlike_sites_e": {"Y1": 1.3, "Y2": 1.27, "Y3": 1.24, "Y4": 1.25}, "mean_basin_volumes_Å3": {"Y": 19.8, "Ni": 34.6, "Al": 40.2}}, "ground_state": {"method": "r²SCAN", "program": "our DFT code", "energy_above_hull_meV_per_atom": 0, "magnetic_order": "none"}, "run_times": {"this_property": ["Our DFT code, r²SCAN single point with Bader charges (24 atoms, 200 k-points): 33 s on 16 vCPUs (AMD EPYC)."]}}